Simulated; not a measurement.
{"formula": "Mg3VIr4", "space_group": "P4/mmm", "property": "Bader charges", "method": {"name": "r²SCAN, with Bader's analysis of the density", "program": "our DFT code", "known_error": "In our tests on over 100 crystals, our DFT code's and VASP's mean charges of an element differed by 0.01 e in the median, and by about 0.3 e at most, in perchlorates, where our DFT code's match a calculation with all the electrons."}, "notes": ["A Bader charge is not an oxidation state: in a salt it's usually smaller, and in an alloy it also counts how the atoms share the space.", "Our own script averages the atoms' charges, and gives any maximum of the density on a bond between two like atoms of a non-metal or metalloid to those atoms.", "Electrons between the atoms, as in an electride, count as an atom's unless the density has a maximum there.", "The values leave out spin–orbit coupling."], "structure": {"cell": {"a": 4.306, "c": 6.171}, "sites": [["Mg", "1a", 0, 0, 0], ["Mg", "1b", 0, 0, 0.5], ["Mg", "1c", 0.5, 0.5, 0], ["V", "1d", 0.5, 0.5, 0.5], ["Ir", "4i", 0, 0.5, 0.2606]], "relaxed_in": "r²SCAN", "starting_structure": "a guess, made by putting other elements into another crystal's structure, and relaxing or resizing it with learned potentials"}, "values": {"mean_charges_e": {"Mg": 1.62, "V": 1.38, "Ir": -1.56}, "mean_basin_volumes_Å3": {"Mg": 4.7, "V": 8.8, "Ir": 22.9}}, "ground_state": {"method": "r²SCAN", "program": "our DFT code", "energy_above_hull_meV_per_atom": 0, "magnetic_order": "none"}, "run_times": {"this_property": ["Our DFT code, r²SCAN single point with Bader charges (8 atoms, 768 k-points): 20 s on 4 vCPUs (AMD EPYC)."]}}